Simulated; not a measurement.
{"material": "Pm-3m PrCd(100) on R-3m NaLuS₂(10-14)", "family": "metals on semiconductors and insulators", "design": {"substrate": "NaLuS2", "film": "PrCd", "fit": 1}, "method": "One abrupt interface between two stoichiometric slabs in vacuum, at 0 K, with the film strained to the substrate. Indices are on the axes of each space group's standard setting. Each crystal was relaxed beforehand in r²SCAN+rVV10 in VASP. The learned potential PET-MAD ranked its faces and endings, and with D3 chose the arrangement, and but for magnetic metals and some other magnets set the film's thinning and inner displacements and each slab's far face, which DFT holds as they are. r²SCAN+rVV10 in our DFT code (PAW, 480 eV, dipole correction) relaxed up to 6 Å on each side of the interface, and the same atoms of each slab alone, for up to three pairs of endings. The values are those of the pair with the highest work of separation less the cost of its two cuts, which is the potential's less what the bare slabs gain in DFT. Band edges are those of the unstrained bulk crystals in HSE06, plus any spin–orbit shift from r²SCAN in VASP, lined up by the atoms' potentials in each slab's middle, and followed to the interface along any field there.", "check_against_measurements": {"summary": "The barriers were compared with published measurements on 249 pairs, whatever face was measured and with a pair's two barriers related by its measured gap, and were 0.45 eV off for electrons and 0.53 for holes (root mean square), with the largest misses on wide gaps. Their differences between two substrates under one metal beat predicting none, though for electrons only narrowly without the gaps of over 5 eV, but those between two metals on one substrate didn't: they were 0.44 eV off against 0.38, though 70% of those measured at 0.2 eV or more had the right sign. The works were compared with those of 62 pairs, mostly from liquid drops on ceramics or glass and then raised by 28% (the median by which the solid metals' calculated surface energies exceed their liquids' measured surface tensions), and were 0.76 J/m² too high on average, most of all on nitrides, SiC and diamond, and their differences were worse than predicting none (1.04 against 0.54 J/m²). The dipole is unchecked. Where two metals' barriers were calculated to differ by 0.65 eV or more, the measured difference was typically a third of that, so a ranking of metals is the calculation's, and may not hold in real contacts. The 25 electron barriers that were calculated at 0.6 eV or less, with 1.5 eV or more for holes, were 0.5 eV too low on average. About a fifth of the library was added after this comparison: most of its magnets, ordered alloys and semimetals, every crystal of over 24 atoms, and those with Pr, Nd or a noble gas. Eleven electron barriers with those metals, seven of them Cr's, were then 0.77 eV off, or 0.43 without Cr on BN, which was 2.2 eV too low. Three more were stopped unfinished.", "properties": {"electron barrier": {"bar": "missed, with an error in a change of substrate of 0.63 eV, against a bar of 0.40 and 1.31 for predicting no change", "least_change_taken_as_resolved": "0.65 eV"}, "hole barrier": {"bar": "missed, with an error in a change of substrate of 0.80 eV, against a bar of 0.40 and 1.71 for predicting no change", "least_change_taken_as_resolved": "0.8 eV"}}, "failed": {"a barrier's change between two metals on one substrate": "an error of 0.44 eV, against a bar of 0.40 and 0.38 for predicting no change", "work of separation": "an error in a change of 1.04 J/m², against a bar of 0.45 and 0.54 for predicting no change"}}, "known_limit": "Against measurements of liquid metals on crystals with a gap, this method's works of separation did worse than predicting no change. They are those of ideal, clean faces, and can be many times the measured ones, above all on diamond, SiC and nitrides. Where our DFT code holds a lanthanide's 4f shell in the core, it uses pslibrary's PAW files with an added f projector. That projector was set by agreement with VASP, so a repeat in VASP isn't wholly independent.", "warnings": ["The 4f electrons of Pr and Lu are held in the core, as for a trivalent atom, by pslibrary's PAW files with an added f projector that was set by agreement with VASP.", "Nothing tests how far the two crystals would react in time, or whether this interface could be grown. Other faces, endings or oxygen contents can give very different values."], "caution": "Some of these results are doubtful; see the notes after them.", "substrate": {"formula": "NaLuS2", "space_group": "R-3m", "lattice_lengths_A": [3.865, 3.865, 19.616], "face": "(10-14)", "cells_in_the_ending": 1, "outer_planes_before_relaxing": "NaLuS₂, NaLuS₂ at 2.9 Å", "on_the_relaxed_bare_face": "each element's outermost atom lies at a depth of 0.0 Å for S, 0.1 Å for Na and 0.3 Å for Lu", "hse06_gap_eV": 3.25, "r2scan_rvv10_gap_without_spin_orbit_coupling_eV": 2.73, "spin_orbit_coupling_included": true, "bare_ionisation_energy_eV": 5.74, "bare_electron_affinity_eV": 2.5}, "film": {"formula": "PrCd", "space_group": "Pm-3m", "lattice_lengths_A": [3.85, 3.85, 3.85], "face": "(100)", "cells_in_the_ending": 1, "outer_planes_before_relaxing": "Pr, Cd at 1.9 Å", "on_the_relaxed_bare_face": "each element's outermost atom lies at a depth of 0.0 Å for Pr and 1.8 Å for Cd", "note": "The lattice lengths are the unstrained crystal's, and the bare levels the strained film's.", "bare_work_function_eV": 2.84}, "fit": "2 cells of PrCd(100) on 1 of NaLuS₂(10-14), with [010] along [1-210], in 30.6 Å² and 40 atoms; the film is strained by +2.8% and +0.4% in the plane and −3.3% along its normal", "values": {"electron_barrier_eV": 0.28, "hole_barrier_eV": 2.97, "work_of_separation_J_per_m2": 1.38, "shortest_distance_across_A": 2.84, "interface_dipole_eV": 0.07}, "standard_errors": {"electron_barrier_eV": 0.2, "hole_barrier_eV": 0.2, "interface_dipole_eV": 0.2}, "definitions": {"electron_barrier_eV": "The substrate's conduction edge less the Fermi level.", "hole_barrier_eV": "The Fermi level less the substrate's valence edge.", "work_of_separation_J_per_m2": "The energy to part the interface into two relaxed slabs, with the film still strained.", "shortest_distance_across_A": "The shortest distance between an atom of the substrate and one of the film.", "interface_dipole_eV": "How far joining raises the film's levels against the substrate's, from where a common vacuum level puts them.", "standard_errors": "Rough allowances for tied endings, a field in a slab, charge in r²SCAN's bands or a semimetal's gap on the k-mesh. They aren't statistical, and leave out the method's own error."}, "search": ["the learned potential PET-MAD, with D3's dispersion, relaxed 32 placings of 2 pairs of endings, and has a work of separation of 1.30 J/m² for this one", "NaLuS₂ ends, before relaxing and in one cell of its face, in NaLuS₂, NaLuS₂ at 2.9 Å", "PrCd ends, before relaxing and in one cell of its face, in Pr, Cd at 1.9 Å", "the potential has no spin, and was given La in place of Pr"], "other_endings": ["in the same DFT with PrCd ending in Cd, Pr at 1.9 Å, which ranks 0.63 J/m² behind: electron barrier 0.86 eV, hole barrier 2.38 eV, dipole +0.62 eV and work of separation 0.76 J/m², with a bare work function of 3.98 eV for PrCd and Cd–S nearest across (its joined cell's furthest atom, of Cd, moved 0.38 Å)"], "bonding": "shortest distance across 2.84 Å (Pr–S, the film's atom first); contacts within 1.17 times their covalent radii and 0.7 Å of both atoms' shortest: Pr–S 6.5 per nm² at 2.84–2.91 Å", "structure": {"cell_A": [[3.865, 0.0, 0.0], [0.0, 7.917, 0.0], [0.0, 0.0, 43.2]], "symbols": "S Na Lu S S Na Lu S S Na Lu S S Na Lu S S Na Lu S S Na Lu S S Na Lu S Cd Pr Cd Pr Cd Pr Cd Pr Cd Pr Cd Pr", "substrate_atoms": 28, "positions_from_the_learned_potential_A": [[1.94, 6.63, 7.02], [0.0, 4.53, 7.14], [0.0, 0.44, 7.35], [1.93, 2.33, 7.25], [0.0, 0.58, 9.92], [1.93, 6.38, 9.9], [1.93, 2.47, 9.92], [0.0, 4.3, 10.02], [1.93, 2.48, 12.61], [3.86, 0.37, 12.7], [3.86, 4.33, 12.7], [1.93, 6.18, 12.79], [3.86, 4.36, 15.38], [1.93, 2.26, 15.47], [1.93, 6.21, 15.47], [3.86, 0.15, 15.56], [1.93, 6.25, 18.14], [3.86, 4.14, 18.23], [3.86, 0.18, 18.23], [1.93, 2.03, 18.32], [0.0, 0.23, 20.93], [1.93, 6.04, 20.97], [1.93, 2.08, 20.96], [3.86, 3.94, 21.09], [1.93, 2.13, 23.69], [0.0, 0.0, 23.71], [3.86, 4.03, 23.75], [1.93, 5.87, 23.83], [0.01, 7.91, 36.18], [1.94, 1.98, 34.37], [0.01, 0.01, 32.41], [1.94, 1.97, 30.5], [0.01, 0.07, 28.39], [1.94, 2.07, 26.58], [0.01, 3.96, 36.18], [1.94, 5.94, 34.37], [0.01, 3.97, 32.41], [1.93, 5.96, 30.44], [0.01, 3.91, 28.53], [1.94, 5.87, 26.7]], "relaxed_positions_A": [[1.94, 6.63, 7.02], [0.0, 4.53, 7.14], [0.0, 0.44, 7.35], [1.93, 2.33, 7.25], [0.0, 0.58, 9.92], [1.93, 6.38, 9.9], [1.93, 2.47, 9.92], [0.0, 4.3, 10.02], [1.93, 2.48, 12.61], [3.86, 0.37, 12.7], [3.86, 4.33, 12.7], [1.93, 6.18, 12.79], [3.86, 4.36, 15.38], [1.93, 2.26, 15.47], [1.93, 6.21, 15.47], [3.86, 0.15, 15.56], [1.93, 6.25, 18.14], [3.86, 4.14, 18.23], [3.86, 0.18, 18.23], [1.93, 2.03, 18.32], [0.0, 0.22, 20.91], [1.93, 6.04, 20.99], [1.93, 2.06, 21.0], [3.87, 3.91, 21.07], [1.93, 2.14, 23.69], [0.0, 0.0, 23.8], [3.87, 4.02, 23.68], [1.93, 5.82, 23.83], [0.0, 7.93, 36.07], [1.93, 1.99, 34.26], [0.0, 0.02, 32.3], [1.94, 1.98, 30.38], [0.0, 0.05, 28.34], [1.94, 2.08, 26.6], [0.0, 3.97, 36.07], [1.93, 5.95, 34.26], [0.0, 3.98, 32.3], [1.94, 5.99, 30.37], [0.0, 3.97, 28.59], [1.94, 5.89, 26.67]], "largest_force_eV_per_A": 0.019}, "notes_on_the_results": {"warnings": ["The Fermi level has reached r²SCAN's own conduction band, whose carriers hold it back, so the barriers are less sure. The edges are read just behind the relaxed atoms."]}, "run_times": ["structure search with the learned potential PET-MAD and D3 (40 atoms): 90 s on 16 vCPUs (AMD EPYC).", "r²SCAN+rVV10 potentials and edges of a bulk crystal in our DFT code (4 atoms): 4 s on 16 vCPUs (AMD EPYC).", "HSE06 band edges of a bulk crystal in our DFT code (4 atoms): 17 s on 16 vCPUs (AMD EPYC).", "r²SCAN+rVV10 relaxation of a slab in our DFT code, 4 runs (12 to 40 atoms): 43 to 266 s each on 16 vCPUs (AMD EPYC, Intel Xeon).", "r²SCAN+rVV10 single point of a slab in our DFT code, 5 runs (12 to 40 atoms): 24 to 486 s each on 16 vCPUs (AMD EPYC, Intel Xeon).", "r²SCAN+rVV10 relaxation of a slab in our DFT code (12 atoms): 35 s on 16 vCPUs (Intel Xeon)."]}